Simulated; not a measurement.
{"film": "amorphous Ga–Zn oxide (Ga:Zn = 2:1)", "defect": "one Cl in place of an O", "series": "Cl atoms in place of O in amorphous Ga–Zn oxide (Ga:Zn = 2:1), from site to site", "method": "Plane-wave PAW DFT in our DFT code, at the one k-point (¼, ¼, ¼) and at the film's own fixed lattice. r²SCAN found the structures, with the middle of a smooth cutoff at 330 eV in the searches and then at 540 eV. HSE06, DD-PBE0 and HISS are single points at those structures, at 510 eV. DD-PBE0 has 1/ε∞ = 0.313 of exact exchange, by the film's calculated ε∞, and HISS is a double range-separated hybrid. An even number of electrons was relaxed without spin, and then tested for a lower magnetic state in r²SCAN, but not in the hybrids. \"HSE06, relaxed\" is no single point, but has each structure converged again in HSE06. At each charge DFT relaxed starting structures about the site. Where a first round of those gave a form of the wanted sort, with an even number of electrons, a learned potential proposed more. The lowest form of that sort was taken, which needn't be the lowest in the cell. Where hops were searched, it then settled, step by step, into any lower minimum that it reaches with its charge kept, either over less than 0.2 eV or, if that minimum is no hop away, by a way no higher than its lowest hop. The film wasn't annealed about it. At +1 it's the ion Cl⁻ at the chosen O's site, or within 2.5 Å of it. At −1, r²SCAN searched for a form that traps two further electrons on metals, of which one lies within 4.2 Å of that site or of the ion. Where there is none, or the level (+1/−1) lies over the conduction edge, it's a shallow donor as far as this search shows, and any such trap is at most metastable. Its starts had the ion at or beside its site, so that form and level are for an ion that has had no time to diffuse away. Parting into a neutral vacancy and a distant ion is often lower, and is estimated apart, where both were calculated. That adds the vacancy's formation energy to that of the added ion that is its cell's lowest in r²SCAN, with no interaction or barrier. Charge 0 wasn't searched, since all three traps of one electron that we tested gave it to the band in a larger cell. A hop moves the defect by over 1.5 Å, or changes which anions are bonded to each other. It keeps its charge all the way, and in r²SCAN has a barrier back of at least 0.15 eV. Ways on which the charge leaves for a band weren't aimed at, and don't count. A move of under 2.5 Å counts only if the ion both loses a metal and gains one. Changing places with an O was hardly searched. A hop may only cross the void that it's in, and leaving that can take several times as much, so the lowest doesn't show how mobile it is. Its hops were aimed at places between the film's atoms. Most leave its own site vacant, though an O may move in. Those by way of a second vacancy, which may be far lower, weren't searched. A hop's barrier is r²SCAN's highest saddle over the start, with no zero-point energy or correction for images. Where it has several, those within 0.1 eV of that one were tested too, and some lower ones, as where its prefactor is large. Its rate adds the waiting time over any of them that lengthens the wait by a quarter or more in some method. An untested one may still be the slowest. A rate is along that one way, and counts no time in any minimum but the start. A hop's end may fall further. A single hop may be undone, so these aren't the activation energies of diffusion. Climbing-image nudged elastic bands (NEBs) ran towards the likeliest neighbouring minima. A saddle was sought at each hump, and any that converged was relaxed down both sides, until saddles, or NEBs with no hump, joined the two ends, or a few rounds had run. The lowest hops found are given, with each sort of end in turn. Rates are from harmonic transition-state theory with quantum modes and no thermal expansion, times Skodje and Truhlar's tunnelling factor for a parabolic barrier. A prefactor is one saddle's rate divided by exp(−barrier/kT), so it includes the zero-point energy, which the barrier leaves out. Every method's rate has r²SCAN's prefactor, in which any other mode within 15 cm⁻¹ of zero counts as 15. The modes are the whole cell's, at the lower cutoff. Structures and charges are r²SCAN's. A way that was still unjoined after a few rounds of NEBs was dropped, unless those put it under every joined hop, in which case more were run. In, Ga and Zn count as bonded to O, F or N within 2.65, 2.35 and 2.5 Å, and to Cl within 0.35 more. Two anions are bonded within 2.1 Å, or 2.3 with Cl. A metal's count of O leaves out an added O₂. Its bond to O is broken or made if it passes that length by 0.15 Å on both sides.", "film's_making": "The film is modelled by 8 cubic, periodic and stoichiometric cells of 168 atoms, with no surface and no hydrogen of their own. A learned potential cooled each from a melt, at 10 K/ps from 1,900 to 700 K, at no pressure. r²SCAN relaxed the cells to zero pressure, though a cube keeps a shear stress of about 1 GPa, and aged them: it put a vacancy (neutral, and +2) or a proton at each O, or a hydride beside each metal atom, relaxed, undid that and relaxed again, and kept any form that was over 0.04 eV lower with no O–O or metal–metal bond. A wider search can still find lower ones. A sputtered or ALD film isn't made so, and its structure may differ.", "known_errors": "At 14 sites of seven such defects in two compositions, r²SCAN's search was repeated with about twice the starts and paths. Two, of F and Cl in an O's place, found lower starts and hadn't ended. Of the others' 14 lowest barriers, eight stayed within 0.05 eV, and six fell, by 3 to 23%, so a lower hop is often missed. Converged again in cells four times as large, in r²SCAN at the lower cutoff, 13 barriers moved by 0.06 eV (root mean square; 4% of their mean), and one of them by about 20%. Another, which moves 26 atoms, didn't converge there. At the same structures, 94 r²SCAN barriers, none of them O₂'s, differed in VASP by 0.05 eV (root mean square; 4% of their mean), and the oxide ion's by 9%. Against the RPA at the same structures, 131 barriers of F, Cl, N₂ and the oxide ion differed by 8% in r²SCAN, 4% in HSE06, 5% in DD-PBE0 and 14% in HISS (root mean squares, over their mean of 1.3 eV). These defects' prefactors weren't tested, and nor was the harmonic approximation.", "lab_check": "We know of no measured barrier or rate that is surely this defect's, so these values are unchecked.", "cell": {"atoms": "Ga48 Zn24 O96", "side_Å": 12.8, "film's_density_g/cm³": 5.08}, "site": "cell 4, site 104 (Ga2Zn), an O that was chosen at random, apart from its cell's others", "charges": [{"charge": "+1", "start": {"it_is": "a chloride ion", "its_anions": [{"atom": "Cl", "its_metals_(and_how_many_O_each_has)": "Ga at 2.22 Å (4 O), Zn at 2.54 Å (3 O)", "Bader_charge_e": -0.64}]}, "search": "36 relaxations at neighbouring places, 15 NEBs and 11 saddles, some of which may be the same", "hops": [{"hop": "Cl moves to another place", "its_move_Å": 4.42, "its_metals": {"kept": "none", "lost": "GaZn", "gained": "Zn2"}, "from_its_site_at_the_start_and_the_end_Å": [0.3, 4.7], "an_O_ends_within_1_Å_of_where_it_was": false, "saddles_on_the_way": 2, "film's_change": {"furthest_move": "Cl by 4.42 Å", "move_over_0.5_Å": "1 Cl, 3 O and 2 Zn", "bonds_broken": "1 Zn–O", "bonds_made": "1 Zn–O"}, "saddle": {"its_unstable_mode_moves_most": "Cl", "its_anions": [{"atom": "Cl", "its_metals_(and_how_many_O_each_has)": "Zn at 2.71 Å (4 O)", "Bader_charge_e": -0.7}], "atoms_within_3.5_Å_of_the_moving_Cl_xyz": "Cl 0.00 0.00 0.00; Zn 1.04 -2.24 1.10; Ga -0.01 0.28 2.70; O -0.63 -1.46 2.24; Zn -2.15 -1.52 1.11; O -2.07 1.90 -0.62; Ga 2.49 -0.71 -1.50; O 1.92 -2.22 -0.65; Zn -0.97 2.06 -2.17; O 1.38 -0.21 -2.82; O -0.90 1.89 2.51; Ga -1.94 2.46 1.09; O 1.83 0.53 2.91; O 3.38 0.66 -0.56", "imaginary_wavenumber_cm⁻¹": 87}, "end": {"it_is": "a chloride ion", "its_anions": [{"atom": "Cl", "its_metals_(and_how_many_O_each_has)": "Zn at 2.28 Å (3 O), Zn at 2.50 Å (3 O)", "Bader_charge_e": -0.66}]}, "end_over_the_start_eV": {"r²SCAN": 0.67, "HSE06": 0.67, "DD-PBE0": 0.66, "HISS": 0.66, "HSE06, relaxed": 0.67}, "barrier_eV": {"r²SCAN": 1.23, "HSE06": 1.25, "DD-PBE0": 1.28, "HISS": 1.32, "HSE06, relaxed": 1.26}, "barrier's_range_across_methods": {"eV": 0.08, "percent_of_their_mean": 7}, "repeats": [{"method": "r²SCAN in VASP 6.6.1, with its usual PAW potentials (In_d, Ga_d, Zn, O and Cl), at 600 eV and at the same k-point and structures. Where a filled level lies within 0.5 eV of the conduction edge, the lower of a singlet and a triplet is taken. A charged cell's PBEsol start warns of BRMIX, as it begins from neutral atoms.", "barrier_eV": 1.27}], "zero-point_change_eV": -0.02, "rates": {"100 °C": {"prefactor_THz": 20.0, "log10_of_the_rate_per_second": {"r²SCAN": -3.3, "HSE06": -3.6, "DD-PBE0": -4.0, "HISS": -4.5, "HSE06, relaxed": -3.7}, "range_in_decades": 1.1}, "250 °C": {"prefactor_THz": 20.0, "log10_of_the_rate_per_second": {"r²SCAN": 1.4, "HSE06": 1.2, "DD-PBE0": 1.0, "HISS": 0.6, "HSE06, relaxed": 1.2}, "range_in_decades": 0.8}, "400 °C": {"prefactor_THz": 20.0, "log10_of_the_rate_per_second": {"r²SCAN": 4.1, "HSE06": 3.9, "DD-PBE0": 3.7, "HISS": 3.4, "HSE06, relaxed": 3.9}, "range_in_decades": 0.6}}}], "barriers_of_the_other_hops_that_were_found,_in_r²SCAN_at_the_lower_cutoff_eV": [1.93, 3.24, 3.24], "notes": ["While its hops were searched, it settled 0.06 eV under the first search's lowest form, in r²SCAN, and they start from there."]}], "note_on_the_runs": "A run of rough relaxations has up to four, with the time of all and the steps of the longest.", "run_times": ["rough r²SCAN relaxations of a search, in our DFT code, 10 runs (168 atoms): 563 to 1,120 s each on 4 vCPUs (AMD EPYC, AMD EPYC 9755, Intel Xeon).", "rough r²SCAN bands, with their saddles and descents, in our DFT code, 15 runs (168 atoms): 137 to 4,539 s each on 4 vCPUs (AMD EPYC, AMD EPYC 9755, Intel Xeon).", "r²SCAN saddle search and single point, in our DFT code (168 atoms): 480 s on 8 vCPUs (Intel Xeon).", "single points in HSE06, DD-PBE0, HISS, with the search for lower states, in our DFT code, 2 runs (168 atoms): 43 s each on one H100.", "HSE06 saddle search and single point, in our DFT code (168 atoms): 27 s on one H100.", "r²SCAN relaxation and single point, in our DFT code (168 atoms): 253 s on 8 vCPUs (AMD EPYC 9755).", "HSE06 relaxation and single point, in our DFT code (168 atoms): 21 s on one H100.", "the whole cell's rough r²SCAN force constants, by finite differences, in our DFT code, 2 runs (168 atoms): 173 to 178 s each on one H100."]}